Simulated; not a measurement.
{"formula": "Fr3Rb2AtO6", "space_group": "C2/m", "property": "effective masses", "method": {"name": "r²SCAN without spin–orbit coupling or phonons, as the bare bands' conductivity masses, averaged over each edge's carriers at 300 K", "program": "The DFT code and BoltzTraP2 26.3.1"}, "notes": ["A carrier's mass is the harmonic mean over directions.", "The distance to the next band is the least at one k-point, among the states within 0.1 eV of the edge.", "Spin–orbit coupling on its heavy atoms can change the masses markedly.", "Coordinates of k are in the reciprocal axes of the conventional cell.", "The remaining notes are on the crystal's structure and ground state.", "Nearly all the compounds of At and Fr from which the hull is built are copies of like elements' compounds, so a missing competing phase is likelier than usual.", "Spin–orbit coupling, left out unless a result names it, is strong in At. In our r²SCAN tests it raised four astatides' formation energies by 0.2 eV per At atom, lowered KAtF₄'s by as much, and narrowed the astatides' gaps by up to 0.9 eV.", "The gap in r²SCAN is typically 20 to 30% too narrow, by our tests."], "caution": "Some of these results are doubtful; see the notes after them.", "structure": {"cell": {"a": 6.952, "b": 12.061, "c": 6.957, "beta": 107.96}, "sites": [["Fr", "2a", 0, 0, 0], ["Fr", "4g", 0, 0.3276, 0], ["Rb", "4h", 0, 0.1666, 0.5], ["At", "2d", 0, 0.5, 0.5], ["O", "4i", 0.3254, 0, 0.6877], ["O", "8j", 0.1778, 0.3813, 0.6711]], "relaxed_in": "r²SCAN", "starting_structure": "a guess, made by putting other elements into another crystal's structure, with its cell estimated from like compounds, by learned potentials and a fit to DFT's volumes"}, "values": {"electron_mass_mₑ": 0.52, "electron_masses_by_direction_mₑ": {"at 12° from [10−1]": 0.46, "at 12° from [101]": 0.54, "along b": 0.58}, "electron_density_of_states_mass_mₑ": 0.5, "effective_density_of_conduction_states_at_300_K_per_cm3": 8.8e+18, "conduction_bottom_at": "Γ", "distance_to_the_next_conduction_band_eV": 2.57, "hole_mass_mₑ": 6.2, "hole_masses_by_direction_mₑ": {"at 2° from [101]": 2.7, "at 2° from [10−1]": 11, "along b": 43}, "hole_density_of_states_mass_mₑ": 16, "effective_density_of_valence_states_at_300_K_per_cm3": 1.6e+21, "valence_top_at": "zone-boundary point k = (0.5, 0.5, 0)", "distance_to_the_next_valence_band_eV": 0.0}, "ground_state": {"method": "r²SCAN", "program": "dft", "energy_above_hull_meV_per_atom": 3, "magnetic_order": "none"}, "notes_on_the_results": {"notes": ["The gap of these bands, 1.40 eV, is well under HSE06's with spin–orbit coupling, 2.40, so their edges may be other states than the real ones, or have other shapes."], "on_the_method": {"known_error": "We have no test on bands as narrow as its holes', whose masses depend strongly on the functional, and whose real carriers often hop as small polarons."}}, "run_times": {"this_property": ["r²SCAN single point with band energies, 5 runs (12 atoms, 36 k-points): from 13 s (bands at 64 k-points) to 41 s (bands at 320 k-points) on 16 vCPUs, summing to 2.4 min.", "r²SCAN single point with band energies (12 atoms, 36 k-points, bands at 5 k-points): 10 s on 4 vCPUs (AMD EPYC).", "BoltzTraP2, band interpolation and Boltzmann transport (12 atoms, 6 bands, 587 irreducible k-points): 23 s on 4 vCPUs (AMD EPYC).", "Together these used 40 vCPU-minutes."]}}